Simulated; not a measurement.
{"formula": "Gd(HF)(BF4)2F", "space_group": "P2_1/m", "property": "magnetic ground state among collinear orders", "method": {"name": "r²SCAN", "program": "dft", "known_error": "On compounds whose moments are Gd's in our tests, it told rightly whether a magnet has a net moment or is an antiferromagnet in 74 of 88, and gave a net moment to 14 of the 68 antiferromagnets. Its competing phases and elements may have used any of our builds. Put on one zero, their energies agreed within 0.13 meV per atom in nine of ten, but about one magnetic run in fifty ended in another state."}, "notes": ["The moments are spins alone, and a site's is that within a sphere whose radius is about 0.4 of its atom's shortest bond.", "The gap of a halide in r²SCAN is typically 25 to 35% too narrow, by our tests."], "caution": "Some of these results are doubtful; see the notes after them.", "values": {"magnetic_order": "antiferromagnetic", "kind_of_order_is_decided_in_this_method": false, "net_moment_μB_per_formula_unit": 0.0, "site_moments_μB": {"Gd": [6.84, -6.84]}, "list_of_orders": [{"order": "spins opposed in all of the Gd–Gd pairs at 4.38 Å, none at 6.15 Å, all at 6.36 Å and all at 7.03 Å", "energy_meV_per_magnetic_atom": -0.4}, {"order": "spins opposed in all of the Gd–Gd pairs at 4.38 Å, all at 6.15 Å, none at 6.36 Å and none at 7.03 Å", "energy_meV_per_magnetic_atom": -0.4}, {"order": "spins opposed in all of the Gd–Gd pairs at 4.38 Å, none at 6.15 Å, none at 6.36 Å and all at 7.03 Å", "energy_meV_per_magnetic_atom": -0.4}, {"order": "the ground state's order (spins opposed in all of the Gd–Gd pairs at 4.38 Å, all at 6.15 Å, all at 6.36 Å and none at 7.03 Å)", "energy_meV_per_magnetic_atom": -0.4}, {"order": "parallel spins", "energy_meV_per_magnetic_atom": 0}]}, "structure": {"cell": {"a": 7.03, "b": 5.759, "c": 8.648, "beta": 113.12}, "sites": [["Gd", "2e", 0.2307, 0.25, 0.1553], ["B", "2e", 0.4223, 0.25, 0.8107], ["B", "2e", 0.7399, 0.25, 0.5499], ["H", "2e", 0.9417, 0.25, 0.3559], ["F", "2a", 0, 0, 0], ["F", "2e", 0.2761, 0.25, 0.8852], ["F", "2e", 0.3311, 0.25, 0.6405], ["F", "2e", 0.5692, 0.25, 0.3966], ["F", "2e", 0.9212, 0.25, 0.5211], ["F", "2e", 0.9437, 0.25, 0.2453], ["F", "4f", 0.2642, 0.5521, 0.3566], ["F", "4f", 0.4488, 0.5516, 0.1304]], "relaxed_in": "r²SCAN", "starting_structure": "a guess, made by putting other elements into another crystal's structure, and relaxing or resizing it with learned potentials"}, "ground_state": {"method": "r²SCAN", "program": "dft", "energy_above_hull_meV_per_atom": 0}, "notes_on_the_results": {"notes": ["By their coarse meshes of k-points, the list's energies can be several meV off.", "The lowest orders that were compared lie within 1 meV per magnetic atom of each other, so in this method the crystal would order only below about 10 K, if at all, unless other pairs of spins couple more strongly.", "The magnetic order is undecided, since the lowest states are too close to rank with confidence. One of them has a net moment of 7.0 μB per formula unit, and the values are for another. Spins are opposed in all of the Gd–Gd pairs at 4.38 Å and in none at 5.76 Å. The spins form alternating (100) layers, 3.0 to 3.5 Å apart. The pairs that F bridges at over 140° are Gd–F–Gd at 4.38 Å (180°), all opposed.", "This is the lowest state found from ten collinear starts. The list's distances and energies, per Gd, are from rougher runs with fewer k-points, on the structure relaxed from parallel spins. With the full k-points, and relaxed only where that promised a gain, this state lies 0.4 meV per Gd below parallel spins. Relaxing this order promised next to no gain, so its structure is the one to which the parallel start relaxed. The gap depends on the order: in r²SCAN and on the same k-points, another state, with a net moment of 7.0 μB per formula unit, has a gap that is 0.08 eV narrower. The list leaves out further states, from −0.2 up."]}}